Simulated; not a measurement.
{"series": "Diffusion of Te along interfaces of Cu (fcc)", "what_changes": "the liner or cap", "about": "These values are gathered from the members' own records, and the series may have further members that aren't given here. A pair of members is compared in the methods that have both. The methods disagree on it if two put it in opposite orders, each by more than any stated margin, and it's otherwise too close to tell if one is within that margin. Signs are counted likewise. A percentage is null where the mean size is within the margin. Agreement between methods doesn't show that they're right.", "quantities": [{"quantity": "activation energy in the easiest direction, in eV", "methods_and_checks": ["r²SCAN forms and saddles in the DFT code, from a learned potential's search, with the other methods as single points on those structures, scaled to their own lattices. They're at 0 K, with one defect in a small periodic cell. Each activation energy counts from the lowest state in its own cell, so an interface that binds the mover can have a higher one than the crystal and still carry more. H, B, C, N and O were made to travel only as interstitials. Guests weren't tried inside the liner or cap. This sort missed its lab check, of activation energies along wires' interfaces. Differences between liners or caps were off by 0.39 eV, or 128% of their measured size. Real liners and caps are often amorphous, and ours are crystals."], "members": [{"member": "coincidence interface of Cu(111) with N-terminated TiN(111)", "r²SCAN": 1.44, "PBEsol": 1.32, "RPBE": 1.29}, {"member": "coincidence interface of Cu(111) with N-terminated WC-type TaN(0001)", "r²SCAN": 1.33, "PBEsol": 1.33, "RPBE": 1.13}, {"member": "coincidence interface of Cu(111) with Ru(0001)", "note": "This cell has three times the area of our usual one for this interface, in which a defect can join its own image, so other movers' values in that one aren't strictly comparable.", "r²SCAN": 1.33, "PBEsol": 1.42, "RPBE": 1.21}, {"member": "coincidence interface of Cu(111) with Si-terminated 3C-SiC(111)", "r²SCAN": 2.16, "PBEsol": 2.2, "RPBE": 1.85}, {"member": "coincidence interface of Cu(111) with Ta-terminated WC-type TaN(0001)", "note": "For Te in place of Cu, with one Cu vacancy, at the interface: its highest hop along [-101] moves 8 atoms at once, by 11.7 Å in all, in a cell only 8.8 Å wide, so its barrier may depend on that width.", "r²SCAN": 0.72, "PBEsol": 0.71, "RPBE": 0.61}, {"member": "coincidence interface of Cu(111) with Ti-terminated TiN(111)", "note": "For Te in place of Cu, with one Cu vacancy, at the interface: in this narrow cell it can travel through its periodic image, by a closed row of displaced atoms or by leaving a part of itself behind, which is no lone defect's route. Such forms, and the hops whose proposed paths do so, were set aside. ", "r²SCAN": 0.93, "PBEsol": 1.08, "RPBE": 0.85}, {"member": "coincidence interface of Cu(111) with bcc Ta(110)", "r²SCAN": 1.58, "PBEsol": 1.58, "RPBE": 1.3}, {"member": "coincidence interface of Cu(111) with β-Si3N4(0001)", "r²SCAN": 1.76, "PBEsol": 1.91, "RPBE": 1.53}], "agreement": {"margin": 0.05, "all methods": {"on_each_member's_sign": {"agree": 8, "disagree": 0}, "on_each_pair's_order": {"agree": 24, "disagree": 1, "too_close_to_tell": 3}}, "PBEsol against r²SCAN": {"on_each_member's_sign": {"agree": 8, "disagree": 0}, "on_each_pair's_order": {"agree": 25, "disagree": 1, "too_close_to_tell": 2}, "mean_difference": 0.0375, "mean_absolute_difference_as_percent_of_the_mean_size": 5.0, "mean_absolute_difference_in_changes_between_members_as_percent_of_their_mean_size": 19.9}, "RPBE against r²SCAN": {"on_each_member's_sign": {"agree": 8, "disagree": 0}, "on_each_pair's_order": {"agree": 26, "disagree": 0, "too_close_to_tell": 2}, "mean_difference": -0.185, "mean_absolute_difference_as_percent_of_the_mean_size": 13.2, "mean_absolute_difference_in_changes_between_members_as_percent_of_their_mean_size": 18.8}}}, {"quantity": "segregation energy of the lowest state, in eV (negative where it's bound)", "methods_and_checks": ["r²SCAN forms and saddles in the DFT code, from a learned potential's search, with the other methods as single points on those structures, scaled to their own lattices. They're at 0 K, with one defect in a small periodic cell. Each activation energy counts from the lowest state in its own cell, so an interface that binds the mover can have a higher one than the crystal and still carry more. H, B, C, N and O were made to travel only as interstitials. Guests weren't tried inside the liner or cap. This sort missed its lab check, of activation energies along wires' interfaces. Differences between liners or caps were off by 0.39 eV, or 128% of their measured size. Real liners and caps are often amorphous, and ours are crystals."], "members": [{"member": "coincidence interface of Cu(111) with N-terminated TiN(111)", "r²SCAN": -0.14, "PBEsol": -0.01, "RPBE": -0.25}, {"member": "coincidence interface of Cu(111) with N-terminated WC-type TaN(0001)", "r²SCAN": -0.02, "PBEsol": 0.07, "RPBE": -0.19}, {"member": "coincidence interface of Cu(111) with Ru(0001)", "note": "This cell has three times the area of our usual one for this interface, in which a defect can join its own image, so other movers' values in that one aren't strictly comparable.", "r²SCAN": -0.5, "PBEsol": -0.5, "RPBE": -0.56}, {"member": "coincidence interface of Cu(111) with Si-terminated 3C-SiC(111)", "r²SCAN": -0.97, "PBEsol": -0.79, "RPBE": -0.91}, {"member": "coincidence interface of Cu(111) with Ta-terminated WC-type TaN(0001)", "note": "For Te in place of Cu, with one Cu vacancy, at the interface: its highest hop along [-101] moves 8 atoms at once, by 11.7 Å in all, in a cell only 8.8 Å wide, so its barrier may depend on that width.", "r²SCAN": -0.53, "PBEsol": -0.35, "RPBE": -0.53}, {"member": "coincidence interface of Cu(111) with Ti-terminated TiN(111)", "note": "For Te in place of Cu, with one Cu vacancy, at the interface: in this narrow cell it can travel through its periodic image, by a closed row of displaced atoms or by leaving a part of itself behind, which is no lone defect's route. Such forms, and the hops whose proposed paths do so, were set aside. ", "r²SCAN": -0.57, "PBEsol": -0.6, "RPBE": -0.6}, {"member": "coincidence interface of Cu(111) with bcc Ta(110)", "r²SCAN": -0.79, "PBEsol": -0.65, "RPBE": -0.72}, {"member": "coincidence interface of Cu(111) with β-Si3N4(0001)", "r²SCAN": -0.95, "PBEsol": -0.89, "RPBE": -0.85}], "agreement": {"margin": 0.05, "all methods": {"on_each_member's_sign": {"agree": 6, "disagree": 1, "too_close_to_tell": 1}, "on_each_pair's_order": {"agree": 23, "disagree": 1, "too_close_to_tell": 4}}, "PBEsol against r²SCAN": {"on_each_member's_sign": {"agree": 6, "disagree": 0, "too_close_to_tell": 2}, "on_each_pair's_order": {"agree": 24, "disagree": 0, "too_close_to_tell": 4}, "mean_difference": 0.0937, "mean_absolute_difference_as_percent_of_the_mean_size": 18.1, "mean_absolute_difference_in_changes_between_members_as_percent_of_their_mean_size": 22.8}, "RPBE against r²SCAN": {"on_each_member's_sign": {"agree": 7, "disagree": 0, "too_close_to_tell": 1}, "on_each_pair's_order": {"agree": 24, "disagree": 0, "too_close_to_tell": 4}, "mean_difference": -0.0175, "mean_absolute_difference_as_percent_of_the_mean_size": 13.4, "mean_absolute_difference_in_changes_between_members_as_percent_of_their_mean_size": 27.4}}}, {"quantity": "activation energy in the easiest direction less the perfect crystal's, in eV", "methods_and_checks": ["r²SCAN forms and saddles in the DFT code, from a learned potential's search, with the other methods as single points on those structures, scaled to their own lattices. They're at 0 K, with one defect in a small periodic cell. Each activation energy counts from the lowest state in its own cell, so an interface that binds the mover can have a higher one than the crystal and still carry more. H, B, C, N and O were made to travel only as interstitials. Guests weren't tried inside the liner or cap. This sort missed its lab check, of activation energies along wires' interfaces. Differences between liners or caps were off by 0.39 eV, or 128% of their measured size. Real liners and caps are often amorphous, and ours are crystals."], "members": [{"member": "coincidence interface of Cu(111) with N-terminated TiN(111)", "r²SCAN": -0.1, "PBEsol": -0.33, "RPBE": -0.04}, {"member": "coincidence interface of Cu(111) with N-terminated WC-type TaN(0001)", "r²SCAN": -0.21, "PBEsol": -0.33, "RPBE": -0.21}, {"member": "coincidence interface of Cu(111) with Ru(0001)", "note": "This cell has three times the area of our usual one for this interface, in which a defect can join its own image, so other movers' values in that one aren't strictly comparable.", "r²SCAN": -0.21, "PBEsol": -0.23, "RPBE": -0.12}, {"member": "coincidence interface of Cu(111) with Si-terminated 3C-SiC(111)", "r²SCAN": 0.62, "PBEsol": 0.54, "RPBE": 0.51}, {"member": "coincidence interface of Cu(111) with Ta-terminated WC-type TaN(0001)", "note": "For Te in place of Cu, with one Cu vacancy, at the interface: its highest hop along [-101] moves 8 atoms at once, by 11.7 Å in all, in a cell only 8.8 Å wide, so its barrier may depend on that width.", "r²SCAN": -0.81, "PBEsol": -0.95, "RPBE": -0.72}, {"member": "coincidence interface of Cu(111) with Ti-terminated TiN(111)", "note": "For Te in place of Cu, with one Cu vacancy, at the interface: in this narrow cell it can travel through its periodic image, by a closed row of displaced atoms or by leaving a part of itself behind, which is no lone defect's route. Such forms, and the hops whose proposed paths do so, were set aside. ", "r²SCAN": -0.61, "PBEsol": -0.57, "RPBE": -0.49}, {"member": "coincidence interface of Cu(111) with bcc Ta(110)", "r²SCAN": 0.04, "PBEsol": -0.08, "RPBE": -0.03}, {"member": "coincidence interface of Cu(111) with β-Si3N4(0001)", "r²SCAN": 0.22, "PBEsol": 0.25, "RPBE": 0.19}], "agreement": {"margin": 0.05, "all methods": {"on_each_member's_sign": {"agree": 6, "disagree": 0, "too_close_to_tell": 2}, "on_each_pair's_order": {"agree": 24, "disagree": 1, "too_close_to_tell": 3}}, "PBEsol against r²SCAN": {"on_each_member's_sign": {"agree": 7, "disagree": 0, "too_close_to_tell": 1}, "on_each_pair's_order": {"agree": 25, "disagree": 1, "too_close_to_tell": 2}, "mean_difference": -0.08, "mean_absolute_difference_as_percent_of_the_mean_size": 27.7, "mean_absolute_difference_in_changes_between_members_as_percent_of_their_mean_size": 20.5}, "RPBE against r²SCAN": {"on_each_member's_sign": {"agree": 6, "disagree": 0, "too_close_to_tell": 2}, "on_each_pair's_order": {"agree": 26, "disagree": 0, "too_close_to_tell": 2}, "mean_difference": 0.0188, "mean_absolute_difference_as_percent_of_the_mean_size": 20.2, "mean_absolute_difference_in_changes_between_members_as_percent_of_their_mean_size": 18.8}}}, {"quantity": "activation energy of that mover's dilute flux in the easiest direction less the perfect crystal's, in eV (with the segregation energy counted)", "methods_and_checks": ["r²SCAN forms and saddles in the DFT code, from a learned potential's search, with the other methods as single points on those structures, scaled to their own lattices. They're at 0 K, with one defect in a small periodic cell. Each activation energy counts from the lowest state in its own cell, so an interface that binds the mover can have a higher one than the crystal and still carry more. H, B, C, N and O were made to travel only as interstitials. Guests weren't tried inside the liner or cap. This sort missed its lab check, of activation energies along wires' interfaces. Differences between liners or caps were off by 0.39 eV, or 128% of their measured size. Real liners and caps are often amorphous, and ours are crystals."], "members": [{"member": "coincidence interface of Cu(111) with N-terminated TiN(111)", "r²SCAN": -0.24, "PBEsol": -0.34, "RPBE": -0.29}, {"member": "coincidence interface of Cu(111) with N-terminated WC-type TaN(0001)", "r²SCAN": -0.23, "PBEsol": -0.25, "RPBE": -0.4}, {"member": "coincidence interface of Cu(111) with Ru(0001)", "note": "This cell has three times the area of our usual one for this interface, in which a defect can join its own image, so other movers' values in that one aren't strictly comparable.", "r²SCAN": -0.71, "PBEsol": -0.73, "RPBE": -0.68}, {"member": "coincidence interface of Cu(111) with Si-terminated 3C-SiC(111)", "r²SCAN": -0.34, "PBEsol": -0.25, "RPBE": -0.39}, {"member": "coincidence interface of Cu(111) with Ta-terminated WC-type TaN(0001)", "note": "For Te in place of Cu, with one Cu vacancy, at the interface: its highest hop along [-101] moves 8 atoms at once, by 11.7 Å in all, in a cell only 8.8 Å wide, so its barrier may depend on that width.", "r²SCAN": -1.34, "PBEsol": -1.3, "RPBE": -1.26}, {"member": "coincidence interface of Cu(111) with Ti-terminated TiN(111)", "note": "For Te in place of Cu, with one Cu vacancy, at the interface: in this narrow cell it can travel through its periodic image, by a closed row of displaced atoms or by leaving a part of itself behind, which is no lone defect's route. Such forms, and the hops whose proposed paths do so, were set aside. ", "r²SCAN": -1.17, "PBEsol": -1.18, "RPBE": -1.08}, {"member": "coincidence interface of Cu(111) with bcc Ta(110)", "r²SCAN": -0.75, "PBEsol": -0.73, "RPBE": -0.75}, {"member": "coincidence interface of Cu(111) with β-Si3N4(0001)", "r²SCAN": -0.73, "PBEsol": -0.64, "RPBE": -0.65}], "agreement": {"margin": 0.05, "all methods": {"on_each_member's_sign": {"agree": 8, "disagree": 0}, "on_each_pair's_order": {"agree": 22, "disagree": 2, "too_close_to_tell": 4}}, "PBEsol against r²SCAN": {"on_each_member's_sign": {"agree": 8, "disagree": 0}, "on_each_pair's_order": {"agree": 22, "disagree": 1, "too_close_to_tell": 5}, "mean_difference": 0.0112, "mean_absolute_difference_as_percent_of_the_mean_size": 7.1, "mean_absolute_difference_in_changes_between_members_as_percent_of_their_mean_size": 15.3}, "RPBE against r²SCAN": {"on_each_member's_sign": {"agree": 8, "disagree": 0}, "on_each_pair's_order": {"agree": 23, "disagree": 0, "too_close_to_tell": 5}, "mean_difference": 0.00125, "mean_absolute_difference_as_percent_of_the_mean_size": 10.0, "mean_absolute_difference_in_changes_between_members_as_percent_of_their_mean_size": 21.1}}}]}